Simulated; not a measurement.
{"subject": "Segregation of Bi to the Σ11 (113)[1-10] symmetric tilt boundary of Cu (fcc)", "series": ["Guests at the Σ11 (113)[1-10] symmetric tilt boundary of Cu (fcc), in which the guest changes", "Bi at the grain boundaries of Cu (fcc), in which the boundary changes", "Bi at the Σ11 (113)[1-10] symmetric tilt boundary of fcc metals, in which the host changes"], "method": "Plane-wave PAW r²SCAN, at a cutoff of 450 eV, with no spin–orbit coupling, zero-point energy or entropy. The periodic cell has 176 sites and one guest for every 0.85 nm² of the boundary, 9.8 Å from its images. Its size is fixed, and its second boundary, whose atoms are held, is 12.0 Å away. The learned potential PET-MAD proposed forms at the boundary from 19 starts. r²SCAN relaxed 4 of those forms, mostly the likeliest to be lowest. The perfect crystal, in a cell of 108 sites, was searched likewise. The starts had the guest both on sites and in holes, and an atom that it replaces goes to the perfect crystal. A guest beside a vacancy wasn't tried, and a large one may lie lower there. Relaxations ran to 0.015 eV/Å, looser than the program's default, on 4 k-points with a Gaussian smearing of 0.25 eV. Each energy is a single point on 30 k-points, at a smearing of 0.15 eV, with a search for lower electronic states, extrapolated to no smearing. In those the program solves a few k-points and interpolates to the rest, which isn't its default, and the search's trials take a coarser mesh. The other cells' meshes are about as dense. The other methods are such single points on r²SCAN's lowest structures, scaled to their own volume of Cu: PBEsol (360 eV, lengths × 0.9964) and RPBE (360 eV, lengths × 1.0269). Neighbours are an element's atoms up to 1.25 times as far as its nearest. A segregation energy is a form's energy less that of the guest's lowest form in the perfect crystal, so a negative one means that the boundary binds it. Whether the guest would dissolve or precipitate isn't tested.", "known_errors": "In our tests on 14 cases in metals, twice the area moved the lowest segregation energy by 0.04 eV on average (6% of the mean size, and at most 0.20 eV), and the change in the work of separation by 0.05 eV on average (5% of the mean size, and at most 0.39 eV). Harder searches on other potentials found a form over 0.05 eV lower, in the bulk or at the boundary, in none of 40 random cases, and on the faces in 1 of 40.", "lab_check": "This sort missed its lab check, of segregation energies in metals. Differences between guests' enthalpies in one metal were off by 0.43 eV, or 139% of their measured size. The median of three of our higher-energy boundaries stood for a polycrystal. Ours is the lowest site's energy at 0 K, while a measurement is made hot, and averages over many sites.", "clean_boundary": {"method": "r²SCAN", "crystal": "fcc", "sigma": 11, "disorientation_deg": 50.48, "energy_J_m2": 0.348, "excess_volume_A": 0.14, "work_of_separation_J_m2": 3.36, "roomiest_hole_radius_A": 1.92, "roomiest_hole_radius_in_the_bulk_A": 1.79, "repeat_in_coincidence_cells": 1, "found_by": "A search of 2,376 trials on interatomic potentials, ranked by the learned PET-MAD, varied the grains' slide, the boundary's number of atoms and its repeat, at the crystal's composition. r²SCAN relaxed the lowest candidates, and this is the lowest of those that ended soundly, or the simplest that ties with it."}, "in_the_perfect_crystal": [{"form": "in place of Cu", "r²SCAN": {"site_without_the_guest": {"neighbours": "12 Cu at a mean 2.53 Å", "Voronoi_volume_A3": 11.4}, "guest_to_neighbours_A": {"Cu": [2.67, 2.67, 2.67, 2.67, 2.67, 2.67, 2.67, 2.67, 2.67, 2.67, 2.67, 2.67]}, "guest_Voronoi_volume_A3": 13.4, "largest_move_of_the_host_A": 0.14, "guest_Bader_charge_e": 0.14}}], "at_the_boundary": [{"form": "in place of Cu, on the plane (the roomiest site)", "such_places_per_nm2": 9.43, "r²SCAN": {"site_without_the_guest": {"neighbours": "12 Cu at a mean 2.57 Å", "Voronoi_volume_A3": 12.1}, "guest_to_neighbours_A": {"Cu": [2.66, 2.66, 2.67, 2.67, 2.7, 2.7, 2.7, 2.7, 2.75, 2.75, 2.75, 2.75]}, "guest_Voronoi_volume_A3": 14.2, "largest_move_of_the_host_A": 0.16, "guest_Bader_charge_e": 0.14, "segregation_energy_eV": -0.59}}, {"form": "in place of Cu, 1.2 Å from the plane", "such_places_per_nm2": 18.87, "r²SCAN": {"site_without_the_guest": {"neighbours": "11 Cu at a mean 2.52 Å", "Voronoi_volume_A3": 11.8}, "guest_to_neighbours_A": {"Cu": [2.53, 2.67, 2.67, 2.67, 2.67, 2.68, 2.69, 2.7, 2.7, 2.74, 2.74]}, "guest_Voronoi_volume_A3": 14.2, "largest_move_of_the_host_A": 0.24, "guest_Bader_charge_e": 0.16, "segregation_energy_eV": -0.45}}, {"form": "in place of Cu, 2.2 Å from the plane", "such_places_per_nm2": 18.87, "r²SCAN": {"site_without_the_guest": {"neighbours": "12 Cu at a mean 2.53 Å", "Voronoi_volume_A3": 11.5}, "guest_to_neighbours_A": {"Cu": [2.65, 2.65, 2.65, 2.66, 2.66, 2.68, 2.69, 2.7, 2.7, 2.7, 2.71, 2.71]}, "guest_Voronoi_volume_A3": 13.6, "largest_move_of_the_host_A": 0.19, "guest_Bader_charge_e": 0.12, "segregation_energy_eV": -0.19}}, {"form": "in place of Cu, 3.3 Å from the plane (the tightest site)", "such_places_per_nm2": 18.87, "r²SCAN": {"site_without_the_guest": {"neighbours": "12 Cu at a mean 2.52 Å", "Voronoi_volume_A3": 11.4}, "guest_to_neighbours_A": {"Cu": [2.65, 2.65, 2.66, 2.66, 2.67, 2.67, 2.67, 2.67, 2.68, 2.68, 2.68, 2.69]}, "guest_Voronoi_volume_A3": 13.4, "largest_move_of_the_host_A": 0.19, "guest_Bader_charge_e": 0.14, "segregation_energy_eV": 0.01}}], "lowest_form": {"segregation_energy_eV": {"r²SCAN": -0.59, "PBEsol": -0.6, "RPBE": -0.49}, "agreement": "The methods agree on the sign. In r²SCAN, PBEsol and RPBE the boundary binds the guest. They span 0.11 eV, or 18% of the largest."}, "cohesion": {"method": "The cell is parted at the weakest cut that was found for the clean boundary (others may be as weak) by 13 Å of vacuum, with a dipole correction, and relaxed. The change in the work of separation is the guest's energy on the faces less that in its lowest form at the boundary (Rice and Wang's measure), so a positive one strengthens it and a negative one embrittles it. This is ideal brittle parting, with no plasticity, and it matters only as far as the guest gathers there. r²SCAN relaxed 3 of the potential's forms on the faces.", "lab_check": "This sort passed its lab check, of the sign of a guest's effect on cohesion in metals. Most of those measurements are loose, and the size of the change is unchecked.", "with_the_guest_in_its_lowest_form_on_or_just_under_either_face": {"form": "in place of Cu, 0.7 Å beyond the outermost plane of a face", "r²SCAN": {"site_without_the_guest": {"neighbours": "7 Cu at a mean 2.48 Å"}, "guest_off_that_site_A": 0.66, "guest_to_neighbours_A": {"Cu": [2.68, 2.69, 2.76, 2.81, 2.81, 2.99, 2.99]}, "largest_move_of_the_host_A": 0.11, "guest_Bader_charge_e": 0.07, "change_in_work_function_eV": -0.09, "segregation_energy_eV": -3.11}, "change_in_work_of_separation_eV_per_guest": {"r²SCAN": -2.52, "PBEsol": -2.35, "RPBE": -2.0}, "at_this_coverage": {"r²SCAN": {"J_m2": -0.48, "percent_of_the_clean_work": -14.2}}, "agreement": "The methods agree on the sign. In r²SCAN, PBEsol and RPBE it lowers the work of separation of the boundary. They span 0.52 eV, or 21% of the largest."}, "with_the_guest_left_where_that_cut_finds_it": "the same form"}, "structure": {"about": "The lowest form at the boundary, relaxed in r²SCAN, in Å, from the guest outwards. The boundary is normal to z.", "cell": [[5.057, -8.386, 0.0], [5.057, 8.386, 0.0], [0.0, 0.0, 24.006]], "atoms": "Bi 0.00 0.00 0.00; Cu -2.66 0.09 0.00; Cu 2.66 0.08 0.00; Cu 0.01 -2.35 1.26; Cu 0.00 -2.35 -1.26; Cu -1.31 -0.30 2.34; Cu 1.32 -0.30 2.33; Cu -1.32 -0.30 -2.34; Cu 1.32 -0.30 -2.34; Cu 1.33 2.07 1.23; Cu -1.33 2.07 -1.23; Cu -1.33 2.07 1.23; Cu 1.33 2.07 -1.24; Cu -2.53 -2.20 1.21; Cu -2.54 -2.20 -1.21; Cu 2.54 -2.21 -1.21; Cu 2.55 -2.21 1.21; Cu 0.00 1.63 3.34; Cu 0.00 1.63 -3.35; Cu -1.27 -4.16 0.00; Cu 1.28 -4.16 0.00; Cu -3.80 -0.28 2.24; Cu 3.80 -0.28 -2.24; Cu 3.81 -0.28 2.24; Cu -3.81 -0.28 -2.24; Cu -1.27 -2.58 3.38; Cu 1.27 -2.58 3.38; Cu -1.27 -2.58 -3.38; Cu 1.27 -2.59 -3.38; Cu 3.81 1.99 1.21; Cu -3.81 1.99 -1.21; Cu -3.81 1.99 1.21; Cu 3.81 1.99 -1.21; Cu -1.26 4.29 0.00; Cu 1.26 4.29 0.00; Cu 0.00 -0.67 4.43; Cu 0.00 -0.67 -4.43; Cu 0.00 3.93 2.22; Cu 0.00 3.93 -2.22; Cu 2.55 1.63 3.36; Cu -2.54 1.63 3.36; Cu 2.54 1.63 -3.37; Cu -2.55 1.63 -3.36; Cu 0.00 -4.52 2.26; Cu 0.00 -4.52 -2.26; Cu 2.55 -0.66 4.43; Cu -2.55 -0.66 4.43; Cu 2.54 -0.67 -4.44; Cu -2.55 -0.66 -4.43; Cu -2.55 3.93 2.23; Cu -2.55 3.93 -2.24; Cu 2.55 3.93 -2.23; Cu 2.55 3.93 2.23; Cu 1.26 1.24 5.49; Cu -1.27 1.24 5.49; Cu 1.26 1.24 -5.49; Cu -1.27 1.24 -5.49; Cu -1.27 3.54 4.39; Cu 1.27 3.54 4.39; Cu 1.26 3.54 -4.39; Cu -1.27 3.54 -4.39; Cu 0.00 -2.96 5.51; Cu -0.01 -2.96 -5.52; Cu 0.01 6.20 1.20; Cu 0.00 6.20 -1.20; Cu 1.26 -4.86 4.41; Cu -1.26 -4.86 4.42; Cu -1.27 -4.86 -4.42; Cu 1.26 -4.86 -4.42; Cu 2.53 -2.96 5.50; Cu 2.53 -2.96 -5.51; Cu -2.54 -2.96 5.50; Cu -2.54 -2.96 -5.50; Cu 1.26 -1.05 6.56; Cu -1.27 -1.05 6.56; Cu 1.26 -1.05 -6.56; Cu -1.28 -1.05 -6.56; Cu 3.79 1.24 5.51; Cu 3.79 1.24 -5.51; Cu -3.80 1.24 5.51; Cu -3.80 1.24 -5.51; Cu -1.26 5.82 3.35; Cu -1.26 5.82 -3.35; Cu 1.27 5.82 3.35; Cu 1.26 5.82 -3.35; Cu -0.01 3.14 6.54; Cu -0.01 3.14 -6.54; Cu 0.00 -6.77 3.37; Cu 0.00 -6.77 -3.37; Cu 3.79 -1.05 6.56; Cu 3.79 -1.05 -6.57; Cu -3.80 -1.05 6.56; Cu -3.81 -1.05 -6.56; Cu -0.01 0.85 7.64; Cu 2.52 3.14 6.55; Cu -0.01 0.85 -7.64; Cu 2.52 3.14 -6.55; Cu -2.53 3.14 6.55; Cu -2.53 3.14 -6.55; Cu 0.00 5.43 5.49; Cu -0.01 5.43 -5.49; Cu 2.52 0.85 7.65; Cu 2.52 0.85 -7.65; Cu -2.54 0.85 7.64; Cu -2.54 0.85 -7.65; Cu 0.00 -8.32 0.00; Cu -0.01 -5.24 6.56; Cu -0.01 -5.24 -6.56; Cu 1.26 -3.35 7.65; Cu -1.28 -3.35 7.65; Cu 1.26 -3.35 -7.65; Cu -1.28 -3.35 -7.65; Cu -0.01 -1.44 8.69; Cu -0.01 -1.44 -8.69; Cu 0.00 7.72 4.41; Cu -0.01 7.72 -4.41; Cu 2.52 -1.44 8.69; Cu 2.52 -1.44 -8.69; Cu -2.54 -1.44 8.69; Cu -2.54 -1.44 -8.69; Cu 1.25 2.75 8.68; Cu 1.25 2.75 -8.69; Cu -1.28 2.75 8.68; Cu -1.28 2.76 -8.69; Cu 1.25 5.04 7.65; Cu 1.25 5.04 -7.65; Cu -1.27 5.04 7.65; Cu -1.27 5.04 -7.65; Cu 1.25 0.46 9.80; Cu 1.25 0.46 -9.81; Cu -1.28 0.46 9.80; Cu -1.28 0.46 -9.81; Cu 1.25 -5.63 8.69; Cu -1.28 -5.63 8.69; Cu 1.25 -5.63 -8.69; Cu -1.28 -5.63 -8.69; Cu -0.02 -3.73 9.81; Cu -0.02 -3.73 -9.81; Cu 3.78 0.46 9.81; Cu 3.77 0.46 -9.81; Cu -3.81 0.46 9.81; Cu -3.81 0.46 -9.81; Cu -0.01 -7.54 7.65; Cu -0.01 -7.54 -7.66; Cu 2.51 -3.73 9.81; Cu 2.51 -3.73 -9.81; Cu -2.55 -3.73 9.81; Cu -2.55 -3.73 -9.81; Cu -0.02 4.65 9.81; Cu -0.02 4.65 -9.81; Cu 1.25 -1.82 10.81; Cu -1.28 -1.82 10.81; Cu 1.25 -1.82 -10.81; Cu -1.28 -1.82 -10.81; Cu -0.02 2.37 10.81; Cu -0.02 2.37 -10.81; Cu -0.01 6.95 8.69; Cu -0.01 6.95 -8.70; Cu 2.51 2.37 10.81; Cu 2.51 2.37 -10.81; Cu -2.55 2.38 10.81; Cu -2.55 2.38 -10.81; Cu 3.77 -1.82 10.81; Cu 3.77 -1.82 -10.81; Cu -3.81 -1.82 10.81; Cu -3.81 -1.82 -10.81; Cu -0.02 0.10 12.00; Cu 2.51 0.10 12.00; Cu -2.55 0.10 12.00; Cu -0.02 -6.01 10.81; Cu -0.02 -6.01 -10.81; Cu 1.25 -4.09 12.00; Cu -1.28 -4.09 12.00; Cu 1.25 4.29 12.00; Cu -1.28 4.29 12.00; Cu -0.02 -8.28 12.00"}, "run_times": ["relaxations with the learned potential PET-MAD, which propose the guest's sites, 3 runs (108 to 176 atoms): 131 to 400 s each on 16 vCPUs (AMD EPYC, Intel Xeon).", "r²SCAN relaxation, 5 runs (108 to 176 atoms): 86 to 332 s each on 8 vCPUs (AMD EPYC).", "r²SCAN single point, with a search for lower electronic states, in the DFT code, 7 runs (108 to 176 atoms): 354 to 2,743 s each on 16 vCPUs (AMD EPYC, Intel Xeon).", "PBEsol stresses of the perfect crystal, for its lattice, in the DFT code (1 atoms): 4 s on 16 vCPUs (AMD EPYC).", "PBEsol single point, with a search for lower electronic states, in the DFT code, 2 runs (108 atoms): 314 to 319 s each on 8 vCPUs (AMD EPYC).", "RPBE stresses of the perfect crystal, for its lattice, in the DFT code (1 atoms): 5 s on 16 vCPUs (AMD EPYC).", "RPBE single point, with a search for lower electronic states, in the DFT code, 2 runs (108 atoms): 337 to 466 s each on 8 vCPUs (AMD EPYC).", "r²SCAN relaxation, 9 runs (176 to 177 atoms): 151 to 490 s each on 16 vCPUs (AMD EPYC, Intel Xeon).", "PBEsol single point, with a search for lower electronic states, in the DFT code, 2 runs (176 atoms): 531 to 803 s each on 16 vCPUs (AMD EPYC).", "RPBE single point, with a search for lower electronic states, in the DFT code, 2 runs (176 atoms): 399 to 571 s each on 16 vCPUs (AMD EPYC).", "r²SCAN relaxation (176 atoms): 17 s on one H100.", "r²SCAN single point, with a search for lower electronic states, in the DFT code, 3 runs (176 to 177 atoms): 79 to 84 s each on one H100.", "PBEsol single point, with a search for lower electronic states, in the DFT code (176 atoms): 31 s on one H100.", "PBEsol single point, with a search for lower electronic states, in the DFT code (176 atoms): 33 s on one H200.", "RPBE single point, with a search for lower electronic states, in the DFT code (176 atoms): 33 s on one H100.", "RPBE single point, with a search for lower electronic states, in the DFT code (176 atoms): 33 s on one H200."]}